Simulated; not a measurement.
{"formula": "Sc5Sb2P", "space_group": "Pnma", "property": "Bader charges", "method": {"name": "r²SCAN, with Bader's analysis of the density", "program": "our DFT code", "known_error": "In our tests on over 100 crystals, our DFT code's and VASP's mean charges of an element differed by 0.01 e in the median, and by about 0.3 e at most, in perchlorates, where our DFT code's match a calculation with all the electrons."}, "notes": ["Sites are numbered by element in the order of the structure's list, and are given only where an element's atoms differ by 0.05 e or more.", "A Bader charge is not an oxidation state: in a salt it's usually smaller, and in an alloy it also counts how the atoms share the space.", "Our own script averages the atoms' charges, and gives any maximum of the density on a bond between two like atoms of a non-metal or metalloid to those atoms.", "Electrons between the atoms, as in an electride, count as an atom's unless the density has a maximum there.", "The values leave out spin–orbit coupling."], "structure": {"cell": {"a": 11.174, "b": 8.357, "c": 7.393}, "sites": [["Sc", "4c", 0.0012, 0.25, 0.0399], ["Sc", "4c", 0.2064, 0.25, 0.3491], ["Sc", "4c", 0.2947, 0.25, 0.8703], ["Sc", "8d", 0.0635, 0.0518, 0.6845], ["Sb", "8d", 0.1728, 0.511, 0.0741], ["P", "4c", 0.4832, 0.25, 0.0756]], "relaxed_in": "r²SCAN", "starting_structure": "a guess, made by putting other elements into another crystal's structure, and relaxing or resizing it with learned potentials"}, "values": {"mean_charges_e": {"Sc": 1.29, "Sb": -2.04, "P": -2.34}, "charges_of_unlike_sites_e": {"Sc1": 0.99, "Sc2": 1.44, "Sc3": 1.41, "Sc4": 1.29}, "mean_basin_volumes_Å3": {"Sc": 13.6, "Sb": 37.1, "P": 30.2}}, "ground_state": {"method": "r²SCAN", "program": "our DFT code", "energy_above_hull_meV_per_atom": 0, "magnetic_order": "none"}, "run_times": {"this_property": ["Our DFT code, r²SCAN single point with Bader charges (32 atoms, 144 k-points): 34 s on 16 vCPUs (AMD EPYC)."]}}